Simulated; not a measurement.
{"formula": "LiSr3TcO6", "space_group": "R-3c", "property": "magnetic ground state among collinear orders", "method": {"name": "r²SCAN", "program": "dft", "known_error": "On insulators without a U in our tests, it told rightly whether a magnet has a net moment or is an antiferromagnet in 124 of 135, missed measured ordered moments by 0.4 μB on average, and gave an order to 9 of 22 that really have none. Its competing phases and elements may have used any of our builds. Put on one zero, their energies agreed within 0.13 meV per atom in nine of ten, but about one magnetic run in fifty ended in another state."}, "notes": ["The moments are spins alone, and a site's is that within a sphere whose radius is about 0.4 of its atom's shortest bond. That holds only a third to three quarters of a 4d or 5d ion's spin."], "caution": "Some of these results are doubtful; see the notes after them.", "structure": {"cell": {"a": 9.673, "c": 11.095}, "sites": [["Li", "6a", 0, 0, 0.25], ["Sr", "18e", 0.3578, 0, 0.25], ["Tc", "6b", 0, 0, 0], ["O", "36f", 0.0216, 0.1739, 0.395]], "relaxed_in": "r²SCAN", "starting_structure": "a guess, made by putting other elements into another crystal's structure, and relaxing or resizing it with learned potentials"}, "values": {"magnetic_order": "antiferromagnetic", "kind_of_order_is_decided_in_this_method": true, "net_moment_μB_per_formula_unit": 0.0, "site_moments_μB": {"Tc": [1.06, -1.06], "O": [0.07, -0.07, 0.03, -0.03]}, "list_of_orders_from_another_structure_or_filling": [{"order": "the ground state's order (spins opposed in none of the Tc–Tc pairs at 5.55 Å, all at 5.87 Å and half at 5.89 Å)", "energy_meV_per_magnetic_atom": -1.3}, {"order": "parallel spins", "energy_meV_per_magnetic_atom": 0}, {"order": "spins opposed in all of the Tc–Tc pairs at 5.55 Å, all at 5.87 Å and none at 5.89 Å", "energy_meV_per_magnetic_atom": 2.6}, {"order": "spins opposed in none of the Tc–Tc pairs at 5.55 Å, none at 5.87 Å and all at 5.89 Å", "energy_meV_per_magnetic_atom": 6.7}]}, "ground_state": {"method": "r²SCAN", "program": "dft", "energy_above_hull_meV_per_atom": 0}, "notes_on_the_results": {"notes": ["By their coarse meshes of k-points, the list's energies can be several meV off.", "The runs in the list of orders had another structure, spin state or filling of the orbitals than the ground state, so their energies don't measure the coupling of its spins.", "Spins are parallel out to 5.55 Å, and opposed in 2/3 of the Tc–Tc pairs at 5.88 Å and in 2/3 at 6.70 Å. The spins form alternating (110) layers, 4.8 Å apart.", "This is the lowest state found from 16 collinear starts. The list's distances and energies, per Tc, are from rougher runs with fewer k-points, on one structure close to the final one. With the two compared states relaxed and with the full k-points, this state lies 1.3 meV per Tc below parallel spins. The list leaves out further states, from +10.2 up.", "Parallel spins gain 40 meV per Tc on leaving the crystal's symmetry, under which the electrons share a degenerate level's orbitals equally. That comes from filling some of those orbitals rather than others, together with the distortion, and mostly from the filling if the atoms hardly move. The comparison of the orders allows for it.", "A distortion to a lower symmetry strains the crystal by up to 1.4% and shifts atoms by up to 0.08 Å, which is averaged out in the structure that is given. Before that averaging, Tc has 6 O (4 at 1.95 and 2 at 2.02 Å).", "Without a U, the gap in r²SCAN of a compound with moments on an open d shell can be several times too narrow."]}}